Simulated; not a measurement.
{"formula": "Y2NiSn4", "space_group": "Amm2", "property": "Bader charges", "method": {"name": "r²SCAN, with Bader's analysis of the density", "program": "our DFT code", "known_error": "In our tests on over 100 crystals, our DFT code's and VASP's mean charges of an element differed by 0.01 e in the median, and by about 0.3 e at most, in perchlorates, where our DFT code's match a calculation with all the electrons."}, "notes": ["Sites are numbered by element in the order of the structure's list, and are given only where an element's atoms differ by 0.05 e or more.", "A Bader charge is not an oxidation state: in a salt it's usually smaller, and in an alloy it also counts how the atoms share the space.", "Our own script averages the atoms' charges, and gives any maximum of the density on a bond between two like atoms of a non-metal or metalloid to those atoms.", "Electrons between the atoms, as in an electride, count as an atom's unless the density has a maximum there.", "The values leave out spin–orbit coupling."], "caution": "The crystal's structure or ground state is in some doubt; see the notes after the results.", "values": {"mean_charges_e": {"Y": 1.61, "Ni": -0.68, "Sn": -0.64}, "charges_of_unlike_sites_e": {"Y1": 1.56, "Y2": 1.66, "Sn1": -0.37, "Sn2": -0.95, "Sn3": -0.84, "Sn4": -0.39}, "mean_basin_volumes_Å3": {"Y": 17.4, "Ni": 16.4, "Sn": 29.0}}, "structure": {"cell": {"a": 4.396, "b": 4.385, "c": 17.354}, "sites": [["Y", "2a", 0, 0, 0], ["Y", "2b", 0.5, 0, 0.2107], ["Ni", "2a", 0, 0, 0.7928], ["Sn", "2a", 0, 0, 0.3641], ["Sn", "2a", 0, 0, 0.6517], ["Sn", "2b", 0.5, 0, 0.5429], ["Sn", "2b", 0.5, 0, 0.8631]], "relaxed_in": "r²SCAN", "starting_structure": "a guess, made by putting other elements into another crystal's structure, and relaxing or resizing it with learned potentials"}, "ground_state": {"method": "r²SCAN", "program": "our DFT code", "energy_above_hull_meV_per_atom": 27, "magnetic_order": "none"}, "notes_on_the_results": {"notes": ["The remaining notes are on the crystal's structure and ground state.", "Another structure of this formula, one built by analogy in space group Pnma, lies 17 meV per atom below the crystal."]}, "run_times": {"this_property": ["Our DFT code, r²SCAN single point with Bader charges (7 atoms, 540 k-points): 42 s on 4 vCPUs (Intel Xeon)."]}}